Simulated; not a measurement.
{"material": "Pnma Zr₃N₄(100) on Pmn2₁ Cu₂HgSiSe₄(110)", "family": "junctions of semiconductors and insulators", "design": {"substrate": "Cu2HgSiSe4", "film": "Zr3N4", "fit": 1}, "method": "One abrupt interface between two stoichiometric slabs in vacuum, at 0 K, with the film strained to the substrate. Indices are on the axes of each space group's standard setting. Each crystal was relaxed beforehand in r²SCAN+rVV10 in VASP. The learned potential PET-MAD ranked its faces and endings, and with D3 chose the arrangement, and but for magnetic metals and some other magnets set the film's thinning and inner displacements and each slab's far face, which DFT holds as they are. r²SCAN+rVV10 in our DFT code (PAW, 480 eV, dipole correction) relaxed up to 6 Å on each side of the interface, and the same atoms of each slab alone, for up to three pairs of endings. The values are those of the pair with the highest work of separation less the cost of its two cuts, which is the potential's less what the bare slabs gain in DFT. Band edges are those of the unstrained bulk crystals in HSE06, plus any spin–orbit shift from r²SCAN in VASP, lined up by the atoms' potentials in each slab's middle, and followed to the interface along any field there.", "check_against_measurements": {"summary": "The valence offsets were compared with published measurements on 103 pairs, whatever face was measured, and the conduction offsets on 40, many of them derived from measured gaps. They were 0.91 and 0.93 eV off (root mean square). Half of the valence offsets were within 0.38 eV, but 19 missed by over 1 eV, and the worst by 3.9 eV. Sorted afterwards, those with a face that is said to be made neutral by a partly filled plane, or with a warning of a field, did no better than predicting no change, and those with a gap of over 6 eV were about 1.2 eV off. The work and the dipole are unchecked. About a fifth of the library was added after this comparison: most of its magnets, ordered alloys and semimetals, every crystal of over 24 atoms, and those with Pr, Nd or a noble gas.", "properties": {"valence offset": {"bar": "missed, with a mean error in a change of 0.92 eV, against a bar of 0.35 and 1.76 for predicting no change", "least_change_taken_as_resolved": "0.95 eV"}, "conduction offset": {"bar": "missed, with a mean error in a change of 0.70 eV, against a bar of 0.35 and 1.42 for predicting no change", "least_change_taken_as_resolved": "0.95 eV"}}}, "warnings": ["Spin–orbit coupling may close or invert Cu₂HgSiSe₄'s gap, which these edges don't allow for, so they may be out by a few tenths of an eV.", "Only those faces of Zr₃N₄ that have small cells were tried, so it may have one of lower energy.", "Nothing tests how far the two crystals would react in time, or whether this interface could be grown. Other faces, endings or oxygen contents can give very different values."], "caution": "Some of these results are doubtful; see the notes after them.", "substrate": {"formula": "Cu2HgSiSe4", "space_group": "Pmn2_1", "lattice_lengths_A": [8.003, 6.772, 6.574], "face": "(110)", "cells_in_the_ending": 1, "outer_planes_before_relaxing": "HgSe, CuSe at 0.4 Å, CuSe at 1.3 Å, SiSe at 1.8 Å", "on_the_relaxed_bare_face": "each element's outermost atom lies at a depth of 0.0 Å for Se, 0.7 Å for Hg, 1.1 Å for Cu and 1.7 Å for Si", "hse06_gap_eV": 1.04, "r2scan_rvv10_gap_without_spin_orbit_coupling_eV": 0.31, "spin_orbit_coupling_included": true, "bare_ionisation_energy_eV": 5.38, "bare_electron_affinity_eV": 4.34}, "film": {"formula": "Zr3N4", "space_group": "Pnma", "lattice_lengths_A": [9.764, 3.279, 10.813], "face": "(100)", "cells_in_the_ending": 1, "outer_planes_before_relaxing": "ZrN, N at 0.9 Å, ZrN at 1.3 Å, Zr at 1.6 Å (the cut goes through a plane of ZrN₂, and leaves it partly filled, with ZrN)", "on_the_relaxed_bare_face": "each element's outermost atom lies at a depth of 0.0 Å for N and 0.3 Å for Zr", "note": "The lattice lengths are the unstrained crystal's, and the bare levels the strained film's.", "hse06_gap_eV": 1.95, "r2scan_rvv10_gap_without_spin_orbit_coupling_eV": 1.4, "spin_orbit_coupling_included": true, "bare_ionisation_energy_eV": 5.23, "bare_electron_affinity_eV": 3.27}, "fit": "2 cells of Zr₃N₄(100) on 1 of Cu₂HgSiSe₄(110), with [010] along [001], in 68.9 Å² and 220 atoms; the film is strained by +0.2% and −3.0% in the plane and +1.3% along its normal", "values": {"valence_offset_eV": -0.39, "conduction_offset_eV": 0.53, "work_of_separation_J_per_m2": 0.98, "shortest_distance_across_A": 1.87, "interface_dipole_eV": -0.54, "alignment": "straddling (type I), with the lower conduction edge in Cu₂HgSiSe₄ and the higher valence edge in Cu₂HgSiSe₄"}, "standard_errors": {}, "definitions": {"valence_offset_eV": "The film's valence edge less the substrate's.", "conduction_offset_eV": "The film's conduction edge less the substrate's.", "work_of_separation_J_per_m2": "The energy to part the interface into two relaxed slabs, with the film still strained.", "shortest_distance_across_A": "The shortest distance between an atom of the substrate and one of the film.", "interface_dipole_eV": "How far joining raises the film's levels against the substrate's, from where a common vacuum level puts them."}, "search": ["the learned potential PET-MAD, with D3's dispersion, relaxed 48 placings of 3 pairs of endings, and has a work of separation of 1.10 J/m² for this one", "Cu₂HgSiSe₄ ends, before relaxing and in one cell of its face, in HgSe, CuSe at 0.4 Å, CuSe at 1.3 Å, SiSe at 1.8 Å", "Zr₃N₄ ends, before relaxing and in one cell of its face, in ZrN, N at 0.9 Å, ZrN at 1.3 Å, Zr at 1.6 Å (the cut goes through a plane of ZrN₂, and leaves it partly filled, with ZrN)"], "other_endings": ["in the same DFT with Zr₃N₄ ending in ZrN, N at 1.2 Å, ZrN at 1.6 Å, Zr at 1.9 Å (the cut goes through a plane of ZrN₂, and leaves it partly filled, with ZrN), which ranks 0.17 J/m² behind: valence offset −0.21 eV, conduction offset +0.71 eV, dipole +0.17 eV and work of separation 0.82 J/m², with a bare ionisation energy of 5.75 eV for Zr₃N₄ and N–Cu nearest across (its joined cell's furthest atom, of Hg, moved 2.73 Å; less sure, for a rearranged joined cell and the start of a reaction or of mixing)", "in the same DFT with Zr₃N₄ ending in N, Zr at 0.7 Å, ZrN at 1.1 Å, N at 1.5 Å (the cut goes through a plane of N₂, and leaves it partly filled, with N), which ranks 0.17 J/m² behind: valence offset −0.32 eV, conduction offset +0.60 eV, dipole −0.37 eV and work of separation 1.00 J/m², with a bare ionisation energy of 5.33 eV for Zr₃N₄ and N–Cu nearest across (its joined cell's furthest atom, of Cu, moved 2.18 Å; less sure, for a field in a slab, next to no gap in the joined cell, states deep in a bare slab's gap, a rearranged joined cell and the start of a reaction or of mixing)"], "bonding": "shortest distance across 1.87 Å (N–Cu, the film's atom first); contacts within 1.17 times their covalent radii and 0.7 Å of both atoms' shortest: N–Cu 1.5 per nm² at 1.87 Å, N–Hg 1.5 per nm² at 2.11 Å, Zr–Se 5.8 per nm² at 2.72–3.35 Å, Zr–Cu 1.5 per nm² at 3.18 Å", "structure": {"cell_A": [[6.574, 0.0, 0.0], [0.0, 10.484, 0.0], [0.0, 0.0, 64.0]], "symbols": "Hg Se Cu Se Cu Se Si Se Se Si Se Cu Se Cu Se Hg Hg Se Cu Se Cu Se Si Se Se Si Se Cu Se Cu Se Hg Hg Se Cu Se Cu Se Si Se Se Si Se Cu Se Cu Se Hg Hg Se Cu Se Cu Se Si Se Se Si Se Cu Se Cu Se Hg Hg Se Cu Se Cu Se Si Se Se Si Se Cu Se Cu Se Hg N Zr N Zr N Zr N N Zr N Zr N Zr N N Zr N Zr N Zr N N Zr N Zr N Zr N N Zr N Zr N Zr N N Zr N Zr N Zr N N Zr N Zr N Zr N N Zr N Zr N Zr N N Zr N Zr N Zr N N Zr N Zr N Zr N N Zr N Zr N Zr N N Zr N Zr N Zr N N Zr N Zr N Zr N N Zr N Zr N Zr N N Zr N Zr N Zr N N Zr N Zr N Zr N N Zr N Zr N Zr N N Zr N Zr N Zr N N Zr N Zr N Zr N N Zr N Zr N Zr N", "substrate_atoms": 80, "positions_from_the_learned_potential_A": [[6.31, 10.17, 7.51], [3.85, 9.75, 6.85], [3.16, 1.23, 7.94], [0.99, 1.95, 7.37], [6.24, 6.21, 8.75], [4.08, 6.26, 7.95], [3.35, 8.3, 8.55], [1.03, 8.16, 8.64], [4.4, 2.77, 9.19], [0.1, 2.55, 9.38], [1.03, 4.6, 9.74], [3.46, 4.91, 9.79], [4.19, 9.03, 10.59], [0.02, 9.26, 10.52], [0.64, 1.05, 11.05], [3.31, 1.07, 10.99], [6.56, 5.49, 12.04], [3.91, 5.48, 12.05], [3.29, 7.77, 12.44], [0.91, 8.0, 12.46], [0.01, 1.87, 13.21], [4.2, 1.94, 13.43], [3.34, 4.05, 13.75], [1.05, 3.91, 13.92], [4.33, 8.8, 14.32], [0.05, 8.66, 14.49], [0.91, 0.29, 14.8], [3.29, 0.35, 15.03], [4.2, 4.71, 15.78], [0.01, 4.94, 15.8], [0.62, 7.23, 16.19], [3.28, 7.22, 16.2], [6.56, 1.12, 17.21], [3.91, 1.11, 17.22], [3.29, 3.39, 17.61], [0.91, 3.63, 17.63], [0.01, 7.98, 18.38], [4.2, 8.05, 18.6], [3.34, 10.15, 18.92], [1.05, 10.01, 19.09], [4.33, 4.43, 19.49], [0.05, 4.29, 19.66], [0.91, 6.4, 19.97], [3.29, 6.46, 20.2], [4.2, 0.33, 20.95], [0.01, 0.57, 20.97], [0.62, 2.85, 21.36], [3.28, 2.84, 21.37], [6.56, 7.23, 22.38], [3.91, 7.22, 22.39], [3.29, 9.5, 22.77], [0.91, 9.74, 22.8], [0.01, 3.61, 23.55], [4.2, 3.67, 23.77], [3.34, 5.78, 24.09], [1.05, 5.64, 24.26], [4.33, 0.06, 24.66], [0.05, 10.4, 24.83], [0.91, 2.02, 25.14], [3.29, 2.09, 25.37], [4.2, 6.44, 26.12], [0.01, 6.68, 26.14], [0.62, 8.97, 26.56], [3.27, 8.93, 26.52], [0.04, 2.91, 27.55], [3.95, 2.94, 27.4], [3.31, 5.16, 28.02], [0.94, 5.42, 28.0], [0.12, 9.56, 28.86], [4.31, 9.91, 28.91], [3.5, 1.56, 29.15], [1.23, 1.17, 29.45], [4.47, 6.33, 29.74], [0.16, 6.09, 30.07], [0.94, 8.13, 30.57], [3.07, 9.55, 30.84], [4.32, 2.86, 30.81], [0.06, 2.88, 30.46], [1.04, 4.67, 31.61], [3.35, 6.55, 31.96], [4.31, 5.33, 57.15], [5.95, 4.06, 56.88], [4.32, 2.55, 56.15], [5.96, 6.81, 55.91], [4.31, 8.02, 55.85], [5.96, 1.26, 55.23], [5.96, 4.79, 54.9], [4.31, 0.13, 54.61], [4.32, 3.83, 54.04], [5.96, 7.34, 53.78], [4.31, 8.63, 53.86], [5.96, 2.27, 53.4], [4.31, 0.84, 52.44], [5.96, 9.95, 52.38], [4.32, 4.73, 52.16], [5.96, 6.23, 52.03], [4.32, 7.51, 51.21], [5.96, 3.47, 50.85], [4.31, 2.16, 50.8], [5.96, 9.01, 50.47], [5.96, 5.37, 49.85], [4.31, 10.09, 49.74], [4.31, 6.44, 49.1], [5.96, 2.82, 48.78], [4.31, 1.51, 48.74], [5.96, 7.94, 48.38], [4.31, 9.28, 47.51], [5.96, 0.26, 47.44], [4.32, 5.5, 47.19], [5.96, 4.04, 47.13], [4.31, 2.7, 46.25], [5.96, 6.75, 45.89], [4.32, 8.06, 45.85], [5.96, 1.2, 45.53], [5.96, 4.85, 44.9], [4.31, 0.12, 44.79], [4.32, 3.77, 44.16], [5.96, 7.4, 43.84], [4.32, 8.71, 43.79], [5.96, 2.27, 43.43], [4.32, 0.93, 42.55], [5.96, 9.95, 42.5], [4.31, 4.71, 42.25], [5.96, 6.18, 42.19], [4.32, 7.51, 41.31], [5.96, 3.47, 40.95], [4.31, 2.16, 40.91], [5.96, 9.01, 40.58], [5.96, 5.37, 39.96], [4.31, 10.09, 39.84], [4.31, 6.44, 39.21], [5.96, 2.82, 38.89], [4.31, 1.51, 38.85], [5.96, 7.94, 38.49], [4.32, 9.26, 37.66], [5.97, 0.25, 37.55], [4.29, 5.51, 37.31], [5.95, 4.12, 37.24], [4.31, 2.74, 36.31], [5.97, 6.84, 35.85], [4.3, 8.1, 35.94], [5.99, 1.16, 35.63], [5.93, 4.87, 35.07], [4.32, 0.18, 34.86], [4.3, 3.71, 34.46], [5.94, 7.5, 33.88], [4.34, 8.73, 33.89], [5.97, 2.36, 33.69], [4.4, 0.97, 32.77], [5.99, 10.15, 32.63], [1.03, 5.33, 57.15], [2.66, 4.06, 56.88], [1.03, 2.55, 56.15], [2.67, 6.81, 55.91], [1.02, 8.02, 55.85], [2.67, 1.26, 55.23], [2.67, 4.79, 54.9], [1.03, 0.13, 54.61], [1.03, 3.83, 54.04], [2.67, 7.34, 53.78], [1.03, 8.63, 53.86], [2.67, 2.27, 53.4], [1.03, 0.84, 52.44], [2.67, 9.95, 52.38], [1.03, 4.73, 52.16], [2.67, 6.23, 52.03], [1.03, 7.51, 51.21], [2.67, 3.47, 50.85], [1.03, 2.16, 50.8], [2.67, 9.01, 50.47], [2.67, 5.37, 49.85], [1.03, 10.09, 49.74], [1.03, 6.44, 49.1], [2.67, 2.82, 48.78], [1.03, 1.51, 48.74], [2.67, 7.94, 48.38], [1.03, 9.28, 47.51], [2.67, 0.26, 47.44], [1.03, 5.5, 47.19], [2.67, 4.04, 47.13], [1.03, 2.7, 46.25], [2.67, 6.75, 45.89], [1.03, 8.06, 45.85], [2.67, 1.2, 45.53], [2.67, 4.85, 44.9], [1.03, 0.12, 44.79], [1.03, 3.77, 44.16], [2.67, 7.4, 43.84], [1.03, 8.71, 43.79], [2.67, 2.27, 43.43], [1.03, 0.93, 42.55], [2.67, 9.95, 42.5], [1.03, 4.71, 42.25], [2.67, 6.18, 42.19], [1.03, 7.51, 41.31], [2.67, 3.47, 40.95], [1.03, 2.16, 40.91], [2.67, 9.01, 40.58], [2.67, 5.37, 39.96], [1.03, 10.09, 39.84], [1.03, 6.44, 39.21], [2.67, 2.82, 38.89], [1.03, 1.51, 38.85], [2.67, 7.94, 38.49], [1.04, 9.24, 37.65], [2.67, 0.25, 37.56], [1.03, 5.52, 37.3], [2.65, 4.09, 37.25], [1.01, 2.73, 36.32], [2.68, 6.79, 35.91], [1.07, 8.11, 35.89], [2.67, 1.17, 35.63], [2.67, 4.86, 35.05], [1.05, 0.15, 34.78], [1.01, 3.79, 34.4], [2.7, 7.39, 33.8], [1.01, 8.68, 33.74], [2.63, 2.35, 33.69], [1.04, 1.0, 32.77], [2.71, 10.08, 32.59]], "relaxed_positions_A": [[6.31, 10.17, 7.51], [3.85, 9.75, 6.85], [3.16, 1.23, 7.94], [0.99, 1.95, 7.37], [6.24, 6.21, 8.75], [4.08, 6.26, 7.95], [3.35, 8.3, 8.55], [1.03, 8.16, 8.64], [4.4, 2.77, 9.19], [0.1, 2.55, 9.38], [1.03, 4.6, 9.74], [3.46, 4.91, 9.79], [4.19, 9.03, 10.59], [0.02, 9.26, 10.52], [0.64, 1.05, 11.05], [3.31, 1.07, 10.99], [6.56, 5.49, 12.04], [3.91, 5.48, 12.05], [3.29, 7.77, 12.44], [0.91, 8.0, 12.46], [0.01, 1.87, 13.21], [4.2, 1.94, 13.43], [3.34, 4.05, 13.75], [1.05, 3.91, 13.92], [4.33, 8.8, 14.32], [0.05, 8.66, 14.49], [0.91, 0.29, 14.8], [3.29, 0.35, 15.03], [4.2, 4.71, 15.78], [0.01, 4.94, 15.8], [0.62, 7.23, 16.19], [3.28, 7.22, 16.2], [6.56, 1.12, 17.21], [3.91, 1.11, 17.22], [3.29, 3.39, 17.61], [0.91, 3.63, 17.63], [0.01, 7.98, 18.38], [4.2, 8.05, 18.6], [3.34, 10.15, 18.92], [1.05, 10.01, 19.09], [4.33, 4.43, 19.49], [0.05, 4.29, 19.66], [0.91, 6.4, 19.97], [3.29, 6.46, 20.2], [4.2, 0.33, 20.95], [0.01, 0.57, 20.97], [0.62, 2.85, 21.36], [3.28, 2.84, 21.37], [6.56, 7.23, 22.38], [3.91, 7.22, 22.39], [3.29, 9.5, 22.77], [0.91, 9.74, 22.8], [0.01, 3.61, 23.55], [4.2, 3.67, 23.77], [3.34, 5.78, 24.09], [1.05, 5.64, 24.26], [4.33, 0.06, 24.66], [0.05, 10.4, 24.83], [0.91, 2.02, 25.14], [3.29, 2.09, 25.37], [4.2, 6.44, 26.12], [0.01, 6.68, 26.14], [0.63, 8.96, 26.55], [3.29, 8.94, 26.54], [0.07, 2.9, 27.57], [3.96, 2.97, 27.39], [3.3, 5.18, 28.02], [0.92, 5.42, 27.99], [0.14, 9.6, 28.83], [4.32, 9.91, 28.9], [3.52, 1.57, 29.13], [1.24, 1.18, 29.46], [4.47, 6.34, 29.73], [0.16, 6.1, 30.08], [0.95, 8.15, 30.54], [3.07, 9.59, 30.83], [4.33, 2.84, 30.81], [0.06, 2.89, 30.43], [1.06, 4.67, 31.61], [3.32, 6.57, 31.95], [4.31, 5.33, 57.17], [5.95, 4.05, 56.9], [4.32, 2.54, 56.16], [5.95, 6.8, 55.93], [4.31, 8.01, 55.87], [5.96, 1.25, 55.25], [5.96, 4.78, 54.92], [4.31, 0.13, 54.63], [4.31, 3.82, 54.06], [5.96, 7.34, 53.8], [4.31, 8.62, 53.88], [5.96, 2.26, 53.42], [4.31, 0.83, 52.46], [5.96, 9.94, 52.4], [4.31, 4.73, 52.18], [5.96, 6.23, 52.05], [4.31, 7.51, 51.23], [5.95, 3.46, 50.87], [4.31, 2.16, 50.82], [5.96, 9.01, 50.49], [5.96, 5.36, 49.87], [4.31, 10.09, 49.76], [4.31, 6.44, 49.12], [5.96, 2.81, 48.8], [4.31, 1.51, 48.76], [5.96, 7.94, 48.4], [4.31, 9.28, 47.53], [5.96, 0.26, 47.46], [4.31, 5.5, 47.21], [5.96, 4.03, 47.15], [4.31, 2.7, 46.27], [5.96, 6.75, 45.91], [4.31, 8.05, 45.87], [5.96, 1.2, 45.55], [5.96, 4.85, 44.91], [4.31, 0.12, 44.81], [4.31, 3.77, 44.18], [5.96, 7.4, 43.86], [4.31, 8.7, 43.81], [5.96, 2.27, 43.45], [4.31, 0.93, 42.57], [5.96, 9.95, 42.52], [4.31, 4.71, 42.26], [5.96, 6.17, 42.21], [4.31, 7.51, 41.33], [5.95, 3.46, 40.97], [4.31, 2.16, 40.92], [5.96, 9.01, 40.6], [5.96, 5.36, 39.98], [4.31, 10.09, 39.86], [4.31, 6.44, 39.23], [5.96, 2.81, 38.91], [4.31, 1.51, 38.87], [5.96, 7.94, 38.51], [4.32, 9.27, 37.64], [5.97, 0.24, 37.57], [4.29, 5.51, 37.34], [5.96, 4.11, 37.29], [4.31, 2.71, 36.36], [5.97, 6.81, 35.88], [4.29, 8.06, 35.96], [5.98, 1.15, 35.66], [5.94, 4.86, 35.1], [4.32, 0.15, 34.92], [4.31, 3.71, 34.49], [5.93, 7.48, 33.88], [4.33, 8.72, 33.91], [5.97, 2.36, 33.7], [4.4, 0.97, 32.78], [5.98, 10.15, 32.64], [1.02, 5.33, 57.17], [2.66, 4.05, 56.9], [1.03, 2.54, 56.16], [2.67, 6.8, 55.93], [1.02, 8.01, 55.87], [2.67, 1.25, 55.25], [2.67, 4.78, 54.92], [1.03, 0.13, 54.63], [1.03, 3.82, 54.06], [2.67, 7.34, 53.8], [1.02, 8.62, 53.88], [2.67, 2.26, 53.42], [1.03, 0.83, 52.46], [2.67, 9.94, 52.4], [1.03, 4.73, 52.18], [2.67, 6.23, 52.05], [1.03, 7.51, 51.23], [2.67, 3.46, 50.87], [1.02, 2.16, 50.82], [2.67, 9.01, 50.49], [2.67, 5.36, 49.87], [1.03, 10.09, 49.76], [1.02, 6.44, 49.12], [2.67, 2.81, 48.8], [1.02, 1.51, 48.76], [2.67, 7.94, 48.4], [1.02, 9.28, 47.53], [2.67, 0.26, 47.46], [1.03, 5.5, 47.21], [2.67, 4.03, 47.15], [1.03, 2.7, 46.27], [2.67, 6.75, 45.91], [1.03, 8.05, 45.87], [2.67, 1.2, 45.55], [2.67, 4.85, 44.91], [1.03, 0.12, 44.81], [1.03, 3.77, 44.18], [2.67, 7.4, 43.86], [1.03, 8.7, 43.81], [2.67, 2.27, 43.45], [1.03, 0.93, 42.57], [2.67, 9.95, 42.52], [1.02, 4.71, 42.26], [2.67, 6.17, 42.21], [1.03, 7.51, 41.33], [2.67, 3.46, 40.97], [1.02, 2.16, 40.92], [2.67, 9.01, 40.6], [2.67, 5.36, 39.98], [1.03, 10.09, 39.86], [1.02, 6.44, 39.23], [2.67, 2.81, 38.91], [1.02, 1.51, 38.87], [2.67, 7.94, 38.51], [1.04, 9.24, 37.64], [2.66, 0.24, 37.58], [1.04, 5.52, 37.33], [2.66, 4.09, 37.29], [1.02, 2.71, 36.37], [2.67, 6.77, 35.94], [1.06, 8.08, 35.9], [2.67, 1.16, 35.64], [2.67, 4.86, 35.08], [1.04, 0.14, 34.82], [1.01, 3.77, 34.43], [2.69, 7.39, 33.8], [0.99, 8.66, 33.76], [2.64, 2.36, 33.72], [1.03, 1.0, 32.79], [2.71, 10.09, 32.59]], "largest_force_eV_per_A": 0.019}, "notes_on_the_results": {"warnings": ["Zr₃N₄'s bare levels, and so the dipole, are those of its partly filled plane, and may be far from a real surface's. So may the line-up, where the crystals hardly bond.", "The joined cell has rearranged, moving an atom of Hg in Cu₂HgSiSe₄ by 2.0 Å, and another search could end elsewhere."]}, "run_times": ["structure search with the learned potential PET-MAD and D3 (220 atoms): 924 s on 16 vCPUs (AMD EPYC).", "r²SCAN+rVV10 potentials and edges of a bulk crystal in our DFT code, 2 runs (16 to 28 atoms): 6 to 11 s each on 16 vCPUs (AMD EPYC).", "HSE06 band edges of a bulk crystal in our DFT code (16 atoms): 12 s on 16 vCPUs (AMD EPYC).", "HSE06 band edges of a bulk crystal in our DFT code (28 atoms): 8 s on 60 vCPUs (Intel Xeon).", "r²SCAN+rVV10 relaxation of a slab in our DFT code, 7 runs (80 to 220 atoms): 135 to 2,570 s each on 16 vCPUs (Intel Xeon).", "r²SCAN+rVV10 single point of a slab in our DFT code, 7 runs (80 to 220 atoms): 72 to 610 s each on 16 vCPUs (Intel Xeon)."]}